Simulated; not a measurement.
{"series": "Thermal ALD on Mo(321) with O2 and then H2", "what_changes": "the metal's precursor", "about": "These values are gathered from the members' own records, and the series may have further members that aren't given here. A pair of members is compared in the methods that have both. The methods disagree on it if two put it in opposite orders, each by more than any stated margin, and it's otherwise too close to tell if one is within that margin. Signs are counted likewise. A percentage is null where the mean size is within the margin. Agreement between methods doesn't show that they're right.", "quantities": [{"quantity": "the lowest temperature at which the film grows, limited or not, in K", "methods_and_checks": ["Our own mean-field simulations of thermal ALD on one face of the film, every 25 °C from 50 to 650 °C, with rate constants from plane-wave DFT: rev-vdW-DF2's structures and vibrations, and each functional's single points. The model has only the film's own surface and buries free carbon only where a quantity says so, so it can miss the decomposition that ends a real window. It assumes that by-products never return, so that an uphill cycle can run, that a dose of Si or B limits itself, and that just one layer of a compound film can react in a cycle, and mixes freely. It also assumes that H and a co-reactant's own species don't crowd the precursor's, though in DFT's layers they do. Many windows rest on that, so a note gives rev-vdW-DF2's value with shared crowding where it differs. Each cycle has its own list of steps, whose choice can change a carbon-bearing precursor's growth hundreds of times, and decide whether there is any. A full layer can jam, since a step's products need their whole size in it, which can give a false lack of growth. Growth can be very sensitive to those sizes: making one residue 7% smaller cut one cycle's a hundredfold, and giving fragments that differ only in H their own sizes, in place of one, moved some onsets by over 200 K, in several functionals alike. Growth counts as the film's where it's near its composition, the precursor doesn't go on depositing with its residues, and no one foreign solid stays favoured, with over one atom a nm² of its foreign elements on the face, through all the doses (in unlimited growth, the precursor's) of the last cycle, or of most of the last ones where they swing. One usually is after some dose, so a real film may be impure. Growth doesn't count as self-limited where a longer dose of the precursor, or of a co-reactant with Al or Zn, was found to raise the deposit steeply, to several layers. All four functionals put every checked deposition from a halide, a carbonyl or RuO4 too far uphill, by about half of its enthalpy's mean size, so a lack of growth, or etching, may be false even where they agree. This model missed our pass mark against published processes (70% of each outcome right, and temperatures within 50 K, better than guessing their median and 75% in order). So did an earlier version, whose cases guided its changes. It ran at its own doses, on flat faces, and is fitted to no case, but wasn't built blind to any. Growth counted, self-limited or not, at any temperature that the paper tried, unless one foreign solid stayed favoured. The figures are rev-vdW-DF2's. Its new cases are too few for a pass. Of 6 processes that grew the metal, it grew it in 3, but all of those are just old cases with one more dose. In 6 that grew an oxide or a nitride, it grew no metal, but nothing else either. For 7 precursors, its temperatures of decomposition were a mean 219 K from the published ones (42% of the absolute temperature; +162 K with its sign), or 120 K (23%; +40 K) if their carbon can become graphite, against 85 K for guessing their median. Many of the published ones are only upper bounds, and one is disputed. On the old cases, which are no test of the changes, it grew the metal in 19 of the 24 that did (RPBE in 4, and rev-vdW-DF2 in 2 if every adsorbate crowds every other), and wrongly in 3 of the 11 that didn't. It was off by 78 K (16%; +58 K) in 18 lowest reported temperatures of growth, against 47 K for guessing, and by 267 K (50%; +255 K) in 8 of decomposition, or 126 K (24%; +37 K) with graphite, against 86 K. Temperatures outside 50 to 650 °C count as those ends, and without graphite 9 of the 15 precursors didn't decompose below 650 °C. Most of the processes that grew the metal burn the ligands of Ru, Rh or Ir, and none confirms the model's growth from a chloride, or of a silicide or an aluminide. The model also missed our pass mark on published processes for Co, Cu, Ni, Pt, W and four nitrides, with no silicide or aluminide among them. They were listed beforehand, but the model was then changed after runs on closely related cycles, and a few weren't calculated. In rev-vdW-DF2 it grew the metal in 13 of 15 that did (7 if every adsorbate crowds every other, and 4 in RPBE), though two of those were only a Cu precursor's own decomposition. The count stayed at 13 until more of nitrogen's steps were added, which made it 14, but that came after these results had been seen, so the gain is no test. It grew the metal in just 2 of 12 more that had been set aside as poorer tests. It grew a conducting nitride in 2 of 10 that did, and only from 450 °C. Of 28 that gave an oxide, another nitride or nothing, it wrongly grew the conductor in 11 (4 with that crowding), and nothing in 14. With O₂ or O₃ as the only co-reactant, all 12 processes of Co, Cu, Ni and W really gave oxides, but it gave the metal in 7. It was off by a mean 122 K (23% of the absolute temperature; +89 K with its sign) in 11 lowest reported temperatures of growth, most of all on the nitrides, against 79 K for guessing their median. In 11 temperatures of decomposition, many only bounds and none on Cu or Ni, it was off by 264 K (51%; +264 K), or 135 K (26%; +84 K) with graphite, against 66 K. Those figures count as 650 °C the 2 that didn't grow below that, and the 7 that didn't decompose (1 with graphite)."], "members": [{"member": "Mo((CH3)3CN)2(N(CH3)2)2", "note": "None up to 923 K in RPBE. With shared crowding, none. At 375 °C rev-vdW-DF2 favours solid MoC after Mo((CH3)3CN)2(N(CH3)2)2, by 0.27 eV an atom; and MoO2 after O2, by 1.53 eV an atom; and MoO2 after H2, by 0.40 eV an atom. The model keeps such atoms on top, for another dose to remove, so a real film may be less pure, or that solid. In the model all sites are alike, and each fragment and top has the best place that was found, so on this face every site can act as the step's edge, and the terraces have no paths of their own. The precursor's carbon has no sink in the model's main runs, so any that stays shuts the face, and limits the growth by assumption. A lack of deposition by the precursor alone, or a window's upper end, is therefore no sign that it's stable. In the other limit, if its carbon can also become graphite with no barrier, which may be too easy, the precursor alone first goes on depositing at 325 °C in rev-vdW-DF2. MoO3 leaves as fast as its vapour pressure in the model allows at 350 °C in RPBE. That rate is an upper bound, and the pressure can be several powers of ten off, so any etching, onset or end of growth there is unsure. Up to 400 °C the film is etched as MoO3 in only some functionals (350 °C in RPBE), so that may be their error. At 350 °C that gas's vapour pressure is about 1e-16 Pa in rev-vdW-DF2, 1e-20 Pa in r²SCAN+rVV10, 1e-17 Pa in optB88-vdW and 1e-5 Pa in RPBE. Near or below the simulated amounts of C* and O*, DFT's layers rebuild the face or react, so their saturation is unsure, and a real face may go on reacting."}, {"member": "Mo(C6H6)2", "note": "With shared crowding, none. At 375 °C rev-vdW-DF2 favours solid C after Mo(C6H6)2, by 0.42 eV an atom; and MoO2 after O2, by 1.53 eV an atom; and MoO2 after H2, by 0.40 eV an atom. The model keeps such atoms on top, for another dose to remove, so a real film may be less pure, or that solid. In the model all sites are alike, and each fragment and top has the best place that was found, so on this face every site can act as the step's edge, and the terraces have no paths of their own. As the precursor lands, a ligand already lets go of much of its hold on the metal, so its binding includes that, and its first barriers aren't those of the whole molecule. Whether a search finds such a form is partly chance, and can make similar precursors' binding differ by over 2 eV. The precursor's carbon has no sink in the model's main runs, so any that stays shuts the face, and limits the growth by assumption. A lack of deposition by the precursor alone, or a window's upper end, is therefore no sign that it's stable. In the other limit, if its carbon can also become graphite with no barrier, which may be too easy, the precursor alone first goes on depositing at 150 °C in rev-vdW-DF2. MoO3 leaves as fast as its vapour pressure in the model allows at 300 to 350 °C in RPBE. That rate is an upper bound, and the pressure can be several powers of ten off, so any etching, onset or end of growth there is unsure. Near or below the simulated amounts of C* and O*, DFT's layers rebuild the face or react, so their saturation is unsure, and a real face may go on reacting.", "RPBE": 573.0}, {"member": "Mo(CH2CHCH2)Cp(CO)2", "note": "With shared crowding, none. How much of it would form wasn't calculated. At 350 °C rev-vdW-DF2 favours solid C after Mo(CH2CHCH2)Cp(CO)2, by 0.58 eV an atom; and MoO2 after O2, by 1.55 eV an atom; and MoO2 after H2, by 0.41 eV an atom. The model keeps such atoms on top, for another dose to remove, so a real film may be less pure, or that solid. In the model all sites are alike, and each fragment and top has the best place that was found, so on this face every site can act as the step's edge, and the terraces have no paths of their own. As the precursor lands, a ligand already lets go of much of its hold on the metal, so its binding includes that, and its first barriers aren't those of the whole molecule. Whether a search finds such a form is partly chance, and can make similar precursors' binding differ by over 2 eV. The precursor's carbon has no sink in the model's main runs, so any that stays shuts the face, and limits the growth by assumption. A lack of deposition by the precursor alone, or a window's upper end, is therefore no sign that it's stable. In the other limit, if its carbon can also become graphite with no barrier, which may be too easy, the precursor alone first goes on depositing at 150 °C in rev-vdW-DF2. MoO3 leaves as fast as its vapour pressure in the model allows at 300 to 375 °C in RPBE. That rate is an upper bound, and the pressure can be several powers of ten off, so any etching, onset or end of growth there is unsure. At 125 to 150 °C in r²SCAN+rVV10 the cycles don't settle, but swing, and their mean is given. Such swings need the model's uniform layer, and may not be real. Up to 400 °C the film is etched as MoO3 in only some functionals (350 to 400 °C in RPBE), so that may be their error. At 350 °C that gas's vapour pressure is about 1e-16 Pa in rev-vdW-DF2, 1e-20 Pa in r²SCAN+rVV10, 1e-17 Pa in optB88-vdW and 1e-5 Pa in RPBE. Near or below the simulated amounts of C* and O*, DFT's layers rebuild the face or react, so their saturation is unsure, and a real face may go on reacting.", "rev-vdW-DF2": 573.0, "optB88-vdW": 573.0}, {"member": "Mo(CO)6", "note": "None up to 923 K in rev-vdW-DF2, r²SCAN+rVV10 and optB88-vdW. How much of it would form wasn't calculated. In the model all sites are alike, and each fragment and top has the best place that was found, so on this face every site can act as the step's edge, and the terraces have no paths of their own. The precursor's carbon has no sink in the model's main runs, so any that stays shuts the face, and limits the growth by assumption. A lack of deposition by the precursor alone, or a window's upper end, is therefore no sign that it's stable. MoO3 leaves as fast as its vapour pressure in the model allows at 300 to 375 °C in RPBE. That rate is an upper bound, and the pressure can be several powers of ten off, so any etching, onset or end of growth there is unsure. Near or below the simulated amounts of C* and O*, DFT's layers rebuild the face or react, so their saturation is unsure, and a real face may go on reacting."}, {"member": "Mo(N(CH3)2)4", "note": "None up to 923 K in RPBE. With shared crowding, none. How much of it would form wasn't calculated. At 375 °C rev-vdW-DF2 favours solid MoC after Mo(N(CH3)2)4, by 0.31 eV an atom; and MoO2 after O2, by 1.53 eV an atom; and MoO2 after H2, by 0.40 eV an atom. The model keeps such atoms on top, for another dose to remove, so a real film may be less pure, or that solid. In the model all sites are alike, and each fragment and top has the best place that was found, so on this face every site can act as the step's edge, and the terraces have no paths of their own. The precursor's carbon has no sink in the model's main runs, so any that stays shuts the face, and limits the growth by assumption. A lack of deposition by the precursor alone, or a window's upper end, is therefore no sign that it's stable. In the other limit, if its carbon can also become graphite with no barrier, which may be too easy, the precursor alone first goes on depositing at 300 °C in rev-vdW-DF2. MoO3 leaves as fast as its vapour pressure in the model allows at 350 °C in RPBE. That rate is an upper bound, and the pressure can be several powers of ten off, so any etching, onset or end of growth there is unsure. Up to 400 °C the film is etched as MoO3 in only some functionals (350 °C in RPBE), so that may be their error. At 350 °C that gas's vapour pressure is about 1e-16 Pa in rev-vdW-DF2, 1e-20 Pa in r²SCAN+rVV10, 1e-17 Pa in optB88-vdW and 1e-5 Pa in RPBE. Near or below the simulated amounts of C* and O*, DFT's layers rebuild the face or react, so their saturation is unsure, and a real face may go on reacting."}, {"member": "Mo(PhEt)2", "note": "None up to 923 K in optB88-vdW and RPBE. With shared crowding, none. How much of it would form wasn't calculated. At 375 °C rev-vdW-DF2 favours solid MoC after Mo(PhEt)2, by 0.30 eV an atom; and MoO2 after O2, by 1.53 eV an atom; and MoO2 after H2, by 0.40 eV an atom. The model keeps such atoms on top, for another dose to remove, so a real film may be less pure, or that solid. In the model all sites are alike, and each fragment and top has the best place that was found, so on this face every site can act as the step's edge, and the terraces have no paths of their own. As the precursor lands, a ligand already lets go of much of its hold on the metal, so its binding includes that, and its first barriers aren't those of the whole molecule. Whether a search finds such a form is partly chance, and can make similar precursors' binding differ by over 2 eV. The precursor's carbon has no sink in the model's main runs, so any that stays shuts the face, and limits the growth by assumption. A lack of deposition by the precursor alone, or a window's upper end, is therefore no sign that it's stable. MoO3 leaves as fast as its vapour pressure in the model allows at 300 to 375 °C in RPBE. That rate is an upper bound, and the pressure can be several powers of ten off, so any etching, onset or end of growth there is unsure. Near or below the simulated amounts of C* and O*, DFT's layers rebuild the face or react, so their saturation is unsure, and a real face may go on reacting."}, {"member": "MoCl4", "note": "None up to 923 K in rev-vdW-DF2, r²SCAN+rVV10, optB88-vdW and RPBE. In the model all sites are alike, and each fragment and top has the best place that was found, so on this face every site can act as the step's edge, and the terraces have no paths of their own. Up to 400 °C the film is etched as MoO3 in only some functionals (400 °C in RPBE), so that may be their error. At 400 °C that gas's vapour pressure is about 1e-13 Pa in rev-vdW-DF2, 1e-17 Pa in r²SCAN+rVV10, 1e-15 Pa in optB88-vdW and 1e-3 Pa in RPBE. Near or below the simulated amounts of O*, DFT's layers rebuild the face or react, so their saturation is unsure, and a real face may go on reacting."}, {"member": "MoCl5", "note": "None up to 923 K in rev-vdW-DF2, r²SCAN+rVV10, optB88-vdW and RPBE. In the model all sites are alike, and each fragment and top has the best place that was found, so on this face every site can act as the step's edge, and the terraces have no paths of their own. Near or below the simulated amounts of O*, DFT's layers rebuild the face or react, so their saturation is unsure, and a real face may go on reacting."}, {"member": "MoCp(CO)2(NO)", "note": "How much of it would form wasn't calculated. At 350 °C rev-vdW-DF2 favours solid C after MoCp(CO)2(NO), by 0.80 eV an atom; and MoO2 after O2, by 1.55 eV an atom; and MoO2 after H2, by 0.41 eV an atom. The model keeps such atoms on top, for another dose to remove, so a real film may be less pure, or that solid. In the model all sites are alike, and each fragment and top has the best place that was found, so on this face every site can act as the step's edge, and the terraces have no paths of their own. The precursor's carbon has no sink in the model's main runs, so any that stays shuts the face, and limits the growth by assumption. A lack of deposition by the precursor alone, or a window's upper end, is therefore no sign that it's stable. In the other limit, if its carbon can also become graphite with no barrier, which may be too easy, the precursor alone first goes on depositing at 525 °C in rev-vdW-DF2. MoO3 leaves as fast as its vapour pressure in the model allows at 325 to 375 °C in RPBE. That rate is an upper bound, and the pressure can be several powers of ten off, so any etching, onset or end of growth there is unsure. Such swings need the model's uniform layer, and may not be real. Up to 400 °C the film is etched as MoO3 in only some functionals (350 °C in RPBE), so that may be their error. At 350 °C that gas's vapour pressure is about 1e-16 Pa in rev-vdW-DF2, 1e-20 Pa in r²SCAN+rVV10, 1e-17 Pa in optB88-vdW and 1e-5 Pa in RPBE. Near or below the simulated amounts of C*, N* and O*, DFT's layers rebuild the face or react, so their saturation is unsure, and a real face may go on reacting.", "rev-vdW-DF2": 573.0}, {"member": "MoH2Cp2", "note": "With shared crowding, none. How much of it would form wasn't calculated. At 350 °C rev-vdW-DF2 favours solid C after MoH2Cp2, by 0.66 eV an atom; and MoO2 after O2, by 1.55 eV an atom; and MoO2 after H2, by 0.41 eV an atom. The model keeps such atoms on top, for another dose to remove, so a real film may be less pure, or that solid. In the model all sites are alike, and each fragment and top has the best place that was found, so on this face every site can act as the step's edge, and the terraces have no paths of their own. As the precursor lands, a ligand already lets go of much of its hold on the metal, so its binding includes that, and its first barriers aren't those of the whole molecule. Whether a search finds such a form is partly chance, and can make similar precursors' binding differ by over 2 eV. The precursor's carbon has no sink in the model's main runs, so any that stays shuts the face, and limits the growth by assumption. A lack of deposition by the precursor alone, or a window's upper end, is therefore no sign that it's stable. In the other limit, if its carbon can also become graphite with no barrier, which may be too easy, the precursor alone first goes on depositing at 150 °C in rev-vdW-DF2. MoO3 leaves as fast as its vapour pressure in the model allows at 300 to 375 °C in RPBE. That rate is an upper bound, and the pressure can be several powers of ten off, so any etching, onset or end of growth there is unsure. Such swings need the model's uniform layer, and may not be real. Up to 400 °C the film is etched as MoO3 in only some functionals (350 to 400 °C in RPBE), so that may be their error. At 350 °C that gas's vapour pressure is about 1e-16 Pa in rev-vdW-DF2, 1e-20 Pa in r²SCAN+rVV10, 1e-17 Pa in optB88-vdW and 1e-5 Pa in RPBE. Near or below the simulated amounts of O*, DFT's layers rebuild the face or react, so their saturation is unsure, and a real face may go on reacting.", "rev-vdW-DF2": 548.0, "optB88-vdW": 573.0, "RPBE": 548.0}, {"member": "MoO2(acac)2", "note": "None up to 923 K in optB88-vdW and RPBE. With shared crowding, none. At 650 °C rev-vdW-DF2 favours solid C after MoO2(acac)2, by 0.53 eV an atom; and MoO2 after O2, by 1.31 eV an atom. The model keeps such atoms on top, for another dose to remove, so a real film may be less pure, or that solid. In the model all sites are alike, and each fragment and top has the best place that was found, so on this face every site can act as the step's edge, and the terraces have no paths of their own. As the precursor lands, a ligand already lets go of much of its hold on the metal, so its binding includes that, and its first barriers aren't those of the whole molecule. Whether a search finds such a form is partly chance, and can make similar precursors' binding differ by over 2 eV. The precursor's carbon has no sink in the model's main runs, so any that stays shuts the face, and limits the growth by assumption. A lack of deposition by the precursor alone, or a window's upper end, is therefore no sign that it's stable. In the other limit, if its carbon can also become graphite with no barrier, which may be too easy, the precursor alone first goes on depositing at 500 °C in rev-vdW-DF2. Near or below the simulated amounts of C* and O*, DFT's layers rebuild the face or react, so their saturation is unsure, and a real face may go on reacting.", "rev-vdW-DF2": 923.0, "r²SCAN+rVV10": 923.0}, {"member": "MoO2Br2", "note": "None up to 923 K in optB88-vdW and RPBE. With shared crowding, none. How much of it would form wasn't calculated. In the model all sites are alike, and each fragment and top has the best place that was found, so on this face every site can act as the step's edge, and the terraces have no paths of their own. MoO3 leaves as fast as its vapour pressure in the model allows at 350 °C in RPBE. That rate is an upper bound, and the pressure can be several powers of ten off, so any etching, onset or end of growth there is unsure. Up to 400 °C the film is etched as MoO3 in only some functionals (350 °C in RPBE), so that may be their error. At 350 °C that gas's vapour pressure is about 1e-16 Pa in rev-vdW-DF2, 1e-20 Pa in r²SCAN+rVV10, 1e-17 Pa in optB88-vdW and 1e-5 Pa in RPBE. Near or below the simulated amounts of O*, DFT's layers rebuild the face or react, so their saturation is unsure, and a real face may go on reacting.", "rev-vdW-DF2": 873.0, "r²SCAN+rVV10": 923.0}, {"member": "MoO2Cl2", "note": "None up to 923 K in optB88-vdW and RPBE. With shared crowding, none. The cycles already deposit from 823 K in rev-vdW-DF2 (solid MoO2) and 798 K in r²SCAN+rVV10 (solid MoO2), and only the favouring of that solid keeps this from counting. How much of it would form wasn't calculated. In the model all sites are alike, and each fragment and top has the best place that was found, so on this face every site can act as the step's edge, and the terraces have no paths of their own. MoO3 leaves as fast as its vapour pressure in the model allows at 350 °C in RPBE. That rate is an upper bound, and the pressure can be several powers of ten off, so any etching, onset or end of growth there is unsure. Up to 400 °C the film is etched as MoO3 in only some functionals (350 °C in RPBE), so that may be their error. At 350 °C that gas's vapour pressure is about 1e-16 Pa in rev-vdW-DF2, 1e-20 Pa in r²SCAN+rVV10, 1e-17 Pa in optB88-vdW and 1e-5 Pa in RPBE. Near or below the simulated amounts of O*, DFT's layers rebuild the face or react, so their saturation is unsure, and a real face may go on reacting.", "rev-vdW-DF2": 873.0, "r²SCAN+rVV10": 923.0}, {"member": "MoO2I2", "note": "None up to 923 K in optB88-vdW and RPBE. With shared crowding, none. The cycles already deposit from 798 K in rev-vdW-DF2 (solid MoO2), 823 K in r²SCAN+rVV10 (solid MoO2) and 873 K in optB88-vdW (solid MoO2), and only the favouring of that solid keeps this from counting. How much of it would form wasn't calculated. In the model all sites are alike, and each fragment and top has the best place that was found, so on this face every site can act as the step's edge, and the terraces have no paths of their own. MoO3 leaves as fast as its vapour pressure in the model allows at 650 °C in rev-vdW-DF2; 350 °C in RPBE. That rate is an upper bound, and the pressure can be several powers of ten off, so any etching, onset or end of growth there is unsure. In rev-vdW-DF2 MoO2I2's dose is over 10,000 times its vapour pressure at 50 to 75 °C, so it would probably just condense there. The model doesn't let it, so any growth there may be false. Up to 400 °C the film is etched as MoO3 in only some functionals (350 °C in RPBE), so that may be their error. At 350 °C that gas's vapour pressure is about 1e-16 Pa in rev-vdW-DF2, 1e-20 Pa in r²SCAN+rVV10, 1e-17 Pa in optB88-vdW and 1e-5 Pa in RPBE. Near or below the simulated amounts of O*, DFT's layers rebuild the face or react, so their saturation is unsure, and a real face may go on reacting.", "rev-vdW-DF2": 873.0, "r²SCAN+rVV10": 923.0}, {"member": "MoOCl4", "note": "None up to 923 K in rev-vdW-DF2, r²SCAN+rVV10, optB88-vdW and RPBE. In the model all sites are alike, and each fragment and top has the best place that was found, so on this face every site can act as the step's edge, and the terraces have no paths of their own. MoO3 leaves as fast as its vapour pressure in the model allows at 350 °C in RPBE. That rate is an upper bound, and the pressure can be several powers of ten off, so any etching, onset or end of growth there is unsure. Up to 400 °C the film is etched as MoOCl3 in only some functionals (350 °C in RPBE), so that may be their error. Near or below the simulated amounts of O*, DFT's layers rebuild the face or react, so their saturation is unsure, and a real face may go on reacting."}]}, {"quantity": "the lowest temperature at which the precursor by itself goes on depositing its metal, or a carbide, nitride, oxide or phosphide of it, in K", "methods_and_checks": ["Our own mean-field simulations of thermal ALD on one face of the film, every 25 °C from 50 to 650 °C, with rate constants from plane-wave DFT: rev-vdW-DF2's structures and vibrations, and each functional's single points. The model has only the film's own surface and buries free carbon only where a quantity says so, so it can miss the decomposition that ends a real window. It assumes that by-products never return, so that an uphill cycle can run, that a dose of Si or B limits itself, and that just one layer of a compound film can react in a cycle, and mixes freely. It also assumes that H and a co-reactant's own species don't crowd the precursor's, though in DFT's layers they do. Many windows rest on that, so a note gives rev-vdW-DF2's value with shared crowding where it differs. Each cycle has its own list of steps, whose choice can change a carbon-bearing precursor's growth hundreds of times, and decide whether there is any. A full layer can jam, since a step's products need their whole size in it, which can give a false lack of growth. Growth can be very sensitive to those sizes: making one residue 7% smaller cut one cycle's a hundredfold, and giving fragments that differ only in H their own sizes, in place of one, moved some onsets by over 200 K, in several functionals alike. Growth counts as the film's where it's near its composition, the precursor doesn't go on depositing with its residues, and no one foreign solid stays favoured, with over one atom a nm² of its foreign elements on the face, through all the doses (in unlimited growth, the precursor's) of the last cycle, or of most of the last ones where they swing. One usually is after some dose, so a real film may be impure. Growth doesn't count as self-limited where a longer dose of the precursor, or of a co-reactant with Al or Zn, was found to raise the deposit steeply, to several layers. All four functionals put every checked deposition from a halide, a carbonyl or RuO4 too far uphill, by about half of its enthalpy's mean size, so a lack of growth, or etching, may be false even where they agree. This model missed our pass mark against published processes (70% of each outcome right, and temperatures within 50 K, better than guessing their median and 75% in order). So did an earlier version, whose cases guided its changes. It ran at its own doses, on flat faces, and is fitted to no case, but wasn't built blind to any. Growth counted, self-limited or not, at any temperature that the paper tried, unless one foreign solid stayed favoured. The figures are rev-vdW-DF2's. Its new cases are too few for a pass. Of 6 processes that grew the metal, it grew it in 3, but all of those are just old cases with one more dose. In 6 that grew an oxide or a nitride, it grew no metal, but nothing else either. For 7 precursors, its temperatures of decomposition were a mean 219 K from the published ones (42% of the absolute temperature; +162 K with its sign), or 120 K (23%; +40 K) if their carbon can become graphite, against 85 K for guessing their median. Many of the published ones are only upper bounds, and one is disputed. On the old cases, which are no test of the changes, it grew the metal in 19 of the 24 that did (RPBE in 4, and rev-vdW-DF2 in 2 if every adsorbate crowds every other), and wrongly in 3 of the 11 that didn't. It was off by 78 K (16%; +58 K) in 18 lowest reported temperatures of growth, against 47 K for guessing, and by 267 K (50%; +255 K) in 8 of decomposition, or 126 K (24%; +37 K) with graphite, against 86 K. Temperatures outside 50 to 650 °C count as those ends, and without graphite 9 of the 15 precursors didn't decompose below 650 °C. Most of the processes that grew the metal burn the ligands of Ru, Rh or Ir, and none confirms the model's growth from a chloride, or of a silicide or an aluminide. The model also missed our pass mark on published processes for Co, Cu, Ni, Pt, W and four nitrides, with no silicide or aluminide among them. They were listed beforehand, but the model was then changed after runs on closely related cycles, and a few weren't calculated. In rev-vdW-DF2 it grew the metal in 13 of 15 that did (7 if every adsorbate crowds every other, and 4 in RPBE), though two of those were only a Cu precursor's own decomposition. The count stayed at 13 until more of nitrogen's steps were added, which made it 14, but that came after these results had been seen, so the gain is no test. It grew the metal in just 2 of 12 more that had been set aside as poorer tests. It grew a conducting nitride in 2 of 10 that did, and only from 450 °C. Of 28 that gave an oxide, another nitride or nothing, it wrongly grew the conductor in 11 (4 with that crowding), and nothing in 14. With O₂ or O₃ as the only co-reactant, all 12 processes of Co, Cu, Ni and W really gave oxides, but it gave the metal in 7. It was off by a mean 122 K (23% of the absolute temperature; +89 K with its sign) in 11 lowest reported temperatures of growth, most of all on the nitrides, against 79 K for guessing their median. In 11 temperatures of decomposition, many only bounds and none on Cu or Ni, it was off by 264 K (51%; +264 K), or 135 K (26%; +84 K) with graphite, against 66 K. Those figures count as 650 °C the 2 that didn't grow below that, and the 7 that didn't decompose (1 with graphite)."], "members": [{"member": "Mo((CH3)3CN)2(N(CH3)2)2", "note": "No temperature can be given in rev-vdW-DF2, r²SCAN+rVV10, optB88-vdW and RPBE. In the model all sites are alike, and each fragment and top has the best place that was found, so on this face every site can act as the step's edge, and the terraces have no paths of their own. The precursor's carbon has no sink in the model's main runs, so any that stays shuts the face, and limits the growth by assumption. A lack of deposition by the precursor alone, or a window's upper end, is therefore no sign that it's stable. In the other limit, if its carbon can also become graphite with no barrier, which may be too easy, the precursor alone first goes on depositing at 325 °C in rev-vdW-DF2. Near or below the simulated amounts of C*, DFT's layers rebuild the face or react, so their saturation is unsure, and a real face may go on reacting."}, {"member": "Mo(C6H6)2", "note": "No temperature can be given in rev-vdW-DF2 and r²SCAN+rVV10. In the model all sites are alike, and each fragment and top has the best place that was found, so on this face every site can act as the step's edge, and the terraces have no paths of their own. As the precursor lands, a ligand already lets go of much of its hold on the metal, so its binding includes that, and its first barriers aren't those of the whole molecule. Whether a search finds such a form is partly chance, and can make similar precursors' binding differ by over 2 eV. The precursor's carbon has no sink in the model's main runs, so any that stays shuts the face, and limits the growth by assumption. A lack of deposition by the precursor alone, or a window's upper end, is therefore no sign that it's stable. In the other limit, if its carbon can also become graphite with no barrier, which may be too easy, the precursor alone first goes on depositing at 150 °C in rev-vdW-DF2. Near or below the simulated amounts of C*, DFT's layers rebuild the face or react, so their saturation is unsure, and a real face may go on reacting."}, {"member": "Mo(CH2CHCH2)Cp(CO)2", "note": "No temperature can be given in rev-vdW-DF2, r²SCAN+rVV10, optB88-vdW and RPBE. In the model all sites are alike, and each fragment and top has the best place that was found, so on this face every site can act as the step's edge, and the terraces have no paths of their own. As the precursor lands, a ligand already lets go of much of its hold on the metal, so its binding includes that, and its first barriers aren't those of the whole molecule. Whether a search finds such a form is partly chance, and can make similar precursors' binding differ by over 2 eV. The precursor's carbon has no sink in the model's main runs, so any that stays shuts the face, and limits the growth by assumption. A lack of deposition by the precursor alone, or a window's upper end, is therefore no sign that it's stable. In the other limit, if its carbon can also become graphite with no barrier, which may be too easy, the precursor alone first goes on depositing at 150 °C in rev-vdW-DF2. Near or below the simulated amounts of C* and O*, DFT's layers rebuild the face or react, so their saturation is unsure, and a real face may go on reacting."}, {"member": "Mo(CO)6", "note": "Perhaps lower in RPBE. In the model all sites are alike, and each fragment and top has the best place that was found, so on this face every site can act as the step's edge, and the terraces have no paths of their own. The precursor's carbon has no sink in the model's main runs, so any that stays shuts the face, and limits the growth by assumption. A lack of deposition by the precursor alone, or a window's upper end, is therefore no sign that it's stable. Near or below the simulated amounts of C* and O*, DFT's layers rebuild the face or react, so their saturation is unsure, and a real face may go on reacting."}, {"member": "Mo(N(CH3)2)4", "note": "No temperature can be given in rev-vdW-DF2, r²SCAN+rVV10, optB88-vdW and RPBE. In the model all sites are alike, and each fragment and top has the best place that was found, so on this face every site can act as the step's edge, and the terraces have no paths of their own. The precursor's carbon has no sink in the model's main runs, so any that stays shuts the face, and limits the growth by assumption. A lack of deposition by the precursor alone, or a window's upper end, is therefore no sign that it's stable. In the other limit, if its carbon can also become graphite with no barrier, which may be too easy, the precursor alone first goes on depositing at 300 °C in rev-vdW-DF2. Near or below the simulated amounts of C*, DFT's layers rebuild the face or react, so their saturation is unsure, and a real face may go on reacting."}, {"member": "Mo(PhEt)2", "note": "No temperature can be given in rev-vdW-DF2 and r²SCAN+rVV10. Perhaps lower in RPBE. In the model all sites are alike, and each fragment and top has the best place that was found, so on this face every site can act as the step's edge, and the terraces have no paths of their own. As the precursor lands, a ligand already lets go of much of its hold on the metal, so its binding includes that, and its first barriers aren't those of the whole molecule. Whether a search finds such a form is partly chance, and can make similar precursors' binding differ by over 2 eV. The precursor's carbon has no sink in the model's main runs, so any that stays shuts the face, and limits the growth by assumption. A lack of deposition by the precursor alone, or a window's upper end, is therefore no sign that it's stable. Near or below the simulated amounts of C*, DFT's layers rebuild the face or react, so their saturation is unsure, and a real face may go on reacting."}, {"member": "MoCl4", "note": "None up to 923 K in rev-vdW-DF2, r²SCAN+rVV10, optB88-vdW and RPBE. In the model all sites are alike, and each fragment and top has the best place that was found, so on this face every site can act as the step's edge, and the terraces have no paths of their own."}, {"member": "MoCl5", "note": "None up to 923 K in rev-vdW-DF2, r²SCAN+rVV10, optB88-vdW and RPBE. In the model all sites are alike, and each fragment and top has the best place that was found, so on this face every site can act as the step's edge, and the terraces have no paths of their own."}, {"member": "MoCp(CO)2(NO)", "note": "No temperature can be given in rev-vdW-DF2, r²SCAN+rVV10, optB88-vdW and RPBE. In the model all sites are alike, and each fragment and top has the best place that was found, so on this face every site can act as the step's edge, and the terraces have no paths of their own. The precursor's carbon has no sink in the model's main runs, so any that stays shuts the face, and limits the growth by assumption. A lack of deposition by the precursor alone, or a window's upper end, is therefore no sign that it's stable. In the other limit, if its carbon can also become graphite with no barrier, which may be too easy, the precursor alone first goes on depositing at 525 °C in rev-vdW-DF2. Near or below the simulated amounts of C*, N* and O*, DFT's layers rebuild the face or react, so their saturation is unsure, and a real face may go on reacting."}, {"member": "MoH2Cp2", "note": "No temperature can be given in rev-vdW-DF2, r²SCAN+rVV10, optB88-vdW and RPBE. In the model all sites are alike, and each fragment and top has the best place that was found, so on this face every site can act as the step's edge, and the terraces have no paths of their own. As the precursor lands, a ligand already lets go of much of its hold on the metal, so its binding includes that, and its first barriers aren't those of the whole molecule. Whether a search finds such a form is partly chance, and can make similar precursors' binding differ by over 2 eV. The precursor's carbon has no sink in the model's main runs, so any that stays shuts the face, and limits the growth by assumption. A lack of deposition by the precursor alone, or a window's upper end, is therefore no sign that it's stable. In the other limit, if its carbon can also become graphite with no barrier, which may be too easy, the precursor alone first goes on depositing at 150 °C in rev-vdW-DF2."}, {"member": "MoO2(acac)2", "note": "No temperature can be given in rev-vdW-DF2, r²SCAN+rVV10, optB88-vdW and RPBE. In the model all sites are alike, and each fragment and top has the best place that was found, so on this face every site can act as the step's edge, and the terraces have no paths of their own. As the precursor lands, a ligand already lets go of much of its hold on the metal, so its binding includes that, and its first barriers aren't those of the whole molecule. Whether a search finds such a form is partly chance, and can make similar precursors' binding differ by over 2 eV. The precursor's carbon has no sink in the model's main runs, so any that stays shuts the face, and limits the growth by assumption. A lack of deposition by the precursor alone, or a window's upper end, is therefore no sign that it's stable. In the other limit, if its carbon can also become graphite with no barrier, which may be too easy, the precursor alone first goes on depositing at 500 °C in rev-vdW-DF2. Near or below the simulated amounts of C* and O*, DFT's layers rebuild the face or react, so their saturation is unsure, and a real face may go on reacting."}, {"member": "MoO2Br2", "note": "None up to 923 K in rev-vdW-DF2, r²SCAN+rVV10, optB88-vdW and RPBE. In the model all sites are alike, and each fragment and top has the best place that was found, so on this face every site can act as the step's edge, and the terraces have no paths of their own. Near or below the simulated amounts of O*, DFT's layers rebuild the face or react, so their saturation is unsure, and a real face may go on reacting."}, {"member": "MoO2Cl2", "note": "None up to 923 K in rev-vdW-DF2, r²SCAN+rVV10, optB88-vdW and RPBE. In the model all sites are alike, and each fragment and top has the best place that was found, so on this face every site can act as the step's edge, and the terraces have no paths of their own. Near or below the simulated amounts of O*, DFT's layers rebuild the face or react, so their saturation is unsure, and a real face may go on reacting."}, {"member": "MoO2I2", "note": "None up to 923 K in r²SCAN+rVV10 and RPBE. In the model all sites are alike, and each fragment and top has the best place that was found, so on this face every site can act as the step's edge, and the terraces have no paths of their own. MoO3 leaves as fast as its vapour pressure in the model allows at 650 °C in rev-vdW-DF2. That rate is an upper bound, and the pressure can be several powers of ten off, so any etching, onset or end of growth there is unsure. In rev-vdW-DF2 MoO2I2's dose is over 10,000 times its vapour pressure at 50 to 75 °C, so it would probably just condense there. The model doesn't let it, so any growth there may be false. Near or below the simulated amounts of O*, DFT's layers rebuild the face or react, so their saturation is unsure, and a real face may go on reacting."}, {"member": "MoOCl4", "note": "None up to 923 K in rev-vdW-DF2, r²SCAN+rVV10, optB88-vdW and RPBE. In the model all sites are alike, and each fragment and top has the best place that was found, so on this face every site can act as the step's edge, and the terraces have no paths of their own. Near or below the simulated amounts of O*, DFT's layers rebuild the face or react, so their saturation is unsure, and a real face may go on reacting."}]}, {"quantity": "the lowest temperature at which one dose of the precursor by itself leaves a C atom a nm² in broken ligands, in K", "methods_and_checks": ["Our own mean-field simulations of thermal ALD on one face of the film, every 25 °C from 50 to 650 °C, with rate constants from plane-wave DFT: rev-vdW-DF2's structures and vibrations, and each functional's single points. The model has only the film's own surface and buries free carbon only where a quantity says so, so it can miss the decomposition that ends a real window. It assumes that by-products never return, so that an uphill cycle can run, that a dose of Si or B limits itself, and that just one layer of a compound film can react in a cycle, and mixes freely. It also assumes that H and a co-reactant's own species don't crowd the precursor's, though in DFT's layers they do. Many windows rest on that, so a note gives rev-vdW-DF2's value with shared crowding where it differs. Each cycle has its own list of steps, whose choice can change a carbon-bearing precursor's growth hundreds of times, and decide whether there is any. A full layer can jam, since a step's products need their whole size in it, which can give a false lack of growth. Growth can be very sensitive to those sizes: making one residue 7% smaller cut one cycle's a hundredfold, and giving fragments that differ only in H their own sizes, in place of one, moved some onsets by over 200 K, in several functionals alike. Growth counts as the film's where it's near its composition, the precursor doesn't go on depositing with its residues, and no one foreign solid stays favoured, with over one atom a nm² of its foreign elements on the face, through all the doses (in unlimited growth, the precursor's) of the last cycle, or of most of the last ones where they swing. One usually is after some dose, so a real film may be impure. Growth doesn't count as self-limited where a longer dose of the precursor, or of a co-reactant with Al or Zn, was found to raise the deposit steeply, to several layers. All four functionals put every checked deposition from a halide, a carbonyl or RuO4 too far uphill, by about half of its enthalpy's mean size, so a lack of growth, or etching, may be false even where they agree. This model missed our pass mark against published processes (70% of each outcome right, and temperatures within 50 K, better than guessing their median and 75% in order). So did an earlier version, whose cases guided its changes. It ran at its own doses, on flat faces, and is fitted to no case, but wasn't built blind to any. Growth counted, self-limited or not, at any temperature that the paper tried, unless one foreign solid stayed favoured. The figures are rev-vdW-DF2's. Its new cases are too few for a pass. Of 6 processes that grew the metal, it grew it in 3, but all of those are just old cases with one more dose. In 6 that grew an oxide or a nitride, it grew no metal, but nothing else either. For 7 precursors, its temperatures of decomposition were a mean 219 K from the published ones (42% of the absolute temperature; +162 K with its sign), or 120 K (23%; +40 K) if their carbon can become graphite, against 85 K for guessing their median. Many of the published ones are only upper bounds, and one is disputed. On the old cases, which are no test of the changes, it grew the metal in 19 of the 24 that did (RPBE in 4, and rev-vdW-DF2 in 2 if every adsorbate crowds every other), and wrongly in 3 of the 11 that didn't. It was off by 78 K (16%; +58 K) in 18 lowest reported temperatures of growth, against 47 K for guessing, and by 267 K (50%; +255 K) in 8 of decomposition, or 126 K (24%; +37 K) with graphite, against 86 K. Temperatures outside 50 to 650 °C count as those ends, and without graphite 9 of the 15 precursors didn't decompose below 650 °C. Most of the processes that grew the metal burn the ligands of Ru, Rh or Ir, and none confirms the model's growth from a chloride, or of a silicide or an aluminide. The model also missed our pass mark on published processes for Co, Cu, Ni, Pt, W and four nitrides, with no silicide or aluminide among them. They were listed beforehand, but the model was then changed after runs on closely related cycles, and a few weren't calculated. In rev-vdW-DF2 it grew the metal in 13 of 15 that did (7 if every adsorbate crowds every other, and 4 in RPBE), though two of those were only a Cu precursor's own decomposition. The count stayed at 13 until more of nitrogen's steps were added, which made it 14, but that came after these results had been seen, so the gain is no test. It grew the metal in just 2 of 12 more that had been set aside as poorer tests. It grew a conducting nitride in 2 of 10 that did, and only from 450 °C. Of 28 that gave an oxide, another nitride or nothing, it wrongly grew the conductor in 11 (4 with that crowding), and nothing in 14. With O₂ or O₃ as the only co-reactant, all 12 processes of Co, Cu, Ni and W really gave oxides, but it gave the metal in 7. It was off by a mean 122 K (23% of the absolute temperature; +89 K with its sign) in 11 lowest reported temperatures of growth, most of all on the nitrides, against 79 K for guessing their median. In 11 temperatures of decomposition, many only bounds and none on Cu or Ni, it was off by 264 K (51%; +264 K), or 135 K (26%; +84 K) with graphite, against 66 K. Those figures count as 650 °C the 2 that didn't grow below that, and the 7 that didn't decompose (1 with graphite)."], "members": [{"member": "Mo((CH3)3CN)2(N(CH3)2)2", "note": "Perhaps lower in rev-vdW-DF2, r²SCAN+rVV10, optB88-vdW and RPBE. In the model all sites are alike, and each fragment and top has the best place that was found, so on this face every site can act as the step's edge, and the terraces have no paths of their own. The precursor's carbon has no sink in the model's main runs, so any that stays shuts the face, and limits the growth by assumption. A lack of deposition by the precursor alone, or a window's upper end, is therefore no sign that it's stable. In the other limit, if its carbon can also become graphite with no barrier, which may be too easy, the precursor alone first goes on depositing at 325 °C in rev-vdW-DF2. Near or below the simulated amounts of C*, DFT's layers rebuild the face or react, so their saturation is unsure, and a real face may go on reacting."}, {"member": "Mo(C6H6)2", "note": "Perhaps lower in rev-vdW-DF2, r²SCAN+rVV10, optB88-vdW and RPBE. In the model all sites are alike, and each fragment and top has the best place that was found, so on this face every site can act as the step's edge, and the terraces have no paths of their own. As the precursor lands, a ligand already lets go of much of its hold on the metal, so its binding includes that, and its first barriers aren't those of the whole molecule. Whether a search finds such a form is partly chance, and can make similar precursors' binding differ by over 2 eV. The precursor's carbon has no sink in the model's main runs, so any that stays shuts the face, and limits the growth by assumption. A lack of deposition by the precursor alone, or a window's upper end, is therefore no sign that it's stable. In the other limit, if its carbon can also become graphite with no barrier, which may be too easy, the precursor alone first goes on depositing at 150 °C in rev-vdW-DF2. Near or below the simulated amounts of C*, DFT's layers rebuild the face or react, so their saturation is unsure, and a real face may go on reacting."}, {"member": "Mo(CH2CHCH2)Cp(CO)2", "note": "Perhaps lower in rev-vdW-DF2, r²SCAN+rVV10, optB88-vdW and RPBE. In the model all sites are alike, and each fragment and top has the best place that was found, so on this face every site can act as the step's edge, and the terraces have no paths of their own. As the precursor lands, a ligand already lets go of much of its hold on the metal, so its binding includes that, and its first barriers aren't those of the whole molecule. Whether a search finds such a form is partly chance, and can make similar precursors' binding differ by over 2 eV. The precursor's carbon has no sink in the model's main runs, so any that stays shuts the face, and limits the growth by assumption. A lack of deposition by the precursor alone, or a window's upper end, is therefore no sign that it's stable. In the other limit, if its carbon can also become graphite with no barrier, which may be too easy, the precursor alone first goes on depositing at 150 °C in rev-vdW-DF2. Near or below the simulated amounts of C* and O*, DFT's layers rebuild the face or react, so their saturation is unsure, and a real face may go on reacting."}, {"member": "Mo(CO)6", "note": "Perhaps lower in RPBE. In the model all sites are alike, and each fragment and top has the best place that was found, so on this face every site can act as the step's edge, and the terraces have no paths of their own. The precursor's carbon has no sink in the model's main runs, so any that stays shuts the face, and limits the growth by assumption. A lack of deposition by the precursor alone, or a window's upper end, is therefore no sign that it's stable. Near or below the simulated amounts of C* and O*, DFT's layers rebuild the face or react, so their saturation is unsure, and a real face may go on reacting.", "rev-vdW-DF2": 348.0, "optB88-vdW": 348.0}, {"member": "Mo(N(CH3)2)4", "note": "Perhaps lower in rev-vdW-DF2, r²SCAN+rVV10, optB88-vdW and RPBE. In the model all sites are alike, and each fragment and top has the best place that was found, so on this face every site can act as the step's edge, and the terraces have no paths of their own. The precursor's carbon has no sink in the model's main runs, so any that stays shuts the face, and limits the growth by assumption. A lack of deposition by the precursor alone, or a window's upper end, is therefore no sign that it's stable. In the other limit, if its carbon can also become graphite with no barrier, which may be too easy, the precursor alone first goes on depositing at 300 °C in rev-vdW-DF2. Near or below the simulated amounts of C*, DFT's layers rebuild the face or react, so their saturation is unsure, and a real face may go on reacting."}, {"member": "Mo(PhEt)2", "note": "Perhaps lower in RPBE. In the model all sites are alike, and each fragment and top has the best place that was found, so on this face every site can act as the step's edge, and the terraces have no paths of their own. As the precursor lands, a ligand already lets go of much of its hold on the metal, so its binding includes that, and its first barriers aren't those of the whole molecule. Whether a search finds such a form is partly chance, and can make similar precursors' binding differ by over 2 eV. The precursor's carbon has no sink in the model's main runs, so any that stays shuts the face, and limits the growth by assumption. A lack of deposition by the precursor alone, or a window's upper end, is therefore no sign that it's stable. Near or below the simulated amounts of C*, DFT's layers rebuild the face or react, so their saturation is unsure, and a real face may go on reacting."}, {"member": "MoCp(CO)2(NO)", "note": "Perhaps lower in rev-vdW-DF2, r²SCAN+rVV10 and optB88-vdW. In the model all sites are alike, and each fragment and top has the best place that was found, so on this face every site can act as the step's edge, and the terraces have no paths of their own. The precursor's carbon has no sink in the model's main runs, so any that stays shuts the face, and limits the growth by assumption. A lack of deposition by the precursor alone, or a window's upper end, is therefore no sign that it's stable. In the other limit, if its carbon can also become graphite with no barrier, which may be too easy, the precursor alone first goes on depositing at 525 °C in rev-vdW-DF2. Near or below the simulated amounts of C*, N* and O*, DFT's layers rebuild the face or react, so their saturation is unsure, and a real face may go on reacting."}, {"member": "MoH2Cp2", "note": "Perhaps lower in rev-vdW-DF2, r²SCAN+rVV10, optB88-vdW and RPBE. In the model all sites are alike, and each fragment and top has the best place that was found, so on this face every site can act as the step's edge, and the terraces have no paths of their own. As the precursor lands, a ligand already lets go of much of its hold on the metal, so its binding includes that, and its first barriers aren't those of the whole molecule. Whether a search finds such a form is partly chance, and can make similar precursors' binding differ by over 2 eV. The precursor's carbon has no sink in the model's main runs, so any that stays shuts the face, and limits the growth by assumption. A lack of deposition by the precursor alone, or a window's upper end, is therefore no sign that it's stable. In the other limit, if its carbon can also become graphite with no barrier, which may be too easy, the precursor alone first goes on depositing at 150 °C in rev-vdW-DF2."}, {"member": "MoO2(acac)2", "note": "Perhaps lower in rev-vdW-DF2, r²SCAN+rVV10, optB88-vdW and RPBE. In the model all sites are alike, and each fragment and top has the best place that was found, so on this face every site can act as the step's edge, and the terraces have no paths of their own. As the precursor lands, a ligand already lets go of much of its hold on the metal, so its binding includes that, and its first barriers aren't those of the whole molecule. Whether a search finds such a form is partly chance, and can make similar precursors' binding differ by over 2 eV. The precursor's carbon has no sink in the model's main runs, so any that stays shuts the face, and limits the growth by assumption. A lack of deposition by the precursor alone, or a window's upper end, is therefore no sign that it's stable. In the other limit, if its carbon can also become graphite with no barrier, which may be too easy, the precursor alone first goes on depositing at 500 °C in rev-vdW-DF2. Near or below the simulated amounts of C* and O*, DFT's layers rebuild the face or react, so their saturation is unsure, and a real face may go on reacting."}]}, {"quantity": "the lowest temperature at which the precursor by itself goes on depositing if its carbon can also become graphite with no barrier, in K", "methods_and_checks": ["Our own mean-field simulations of thermal ALD on one face of the film, every 25 °C from 50 to 650 °C, with rate constants from plane-wave DFT: rev-vdW-DF2's structures and vibrations, and each functional's single points. The model has only the film's own surface and buries free carbon only where a quantity says so, so it can miss the decomposition that ends a real window. It assumes that by-products never return, so that an uphill cycle can run, that a dose of Si or B limits itself, and that just one layer of a compound film can react in a cycle, and mixes freely. It also assumes that H and a co-reactant's own species don't crowd the precursor's, though in DFT's layers they do. Many windows rest on that, so a note gives rev-vdW-DF2's value with shared crowding where it differs. Each cycle has its own list of steps, whose choice can change a carbon-bearing precursor's growth hundreds of times, and decide whether there is any. A full layer can jam, since a step's products need their whole size in it, which can give a false lack of growth. Growth can be very sensitive to those sizes: making one residue 7% smaller cut one cycle's a hundredfold, and giving fragments that differ only in H their own sizes, in place of one, moved some onsets by over 200 K, in several functionals alike. Growth counts as the film's where it's near its composition, the precursor doesn't go on depositing with its residues, and no one foreign solid stays favoured, with over one atom a nm² of its foreign elements on the face, through all the doses (in unlimited growth, the precursor's) of the last cycle, or of most of the last ones where they swing. One usually is after some dose, so a real film may be impure. Growth doesn't count as self-limited where a longer dose of the precursor, or of a co-reactant with Al or Zn, was found to raise the deposit steeply, to several layers. All four functionals put every checked deposition from a halide, a carbonyl or RuO4 too far uphill, by about half of its enthalpy's mean size, so a lack of growth, or etching, may be false even where they agree. This model missed our pass mark against published processes (70% of each outcome right, and temperatures within 50 K, better than guessing their median and 75% in order). So did an earlier version, whose cases guided its changes. It ran at its own doses, on flat faces, and is fitted to no case, but wasn't built blind to any. Growth counted, self-limited or not, at any temperature that the paper tried, unless one foreign solid stayed favoured. The figures are rev-vdW-DF2's. Its new cases are too few for a pass. Of 6 processes that grew the metal, it grew it in 3, but all of those are just old cases with one more dose. In 6 that grew an oxide or a nitride, it grew no metal, but nothing else either. For 7 precursors, its temperatures of decomposition were a mean 219 K from the published ones (42% of the absolute temperature; +162 K with its sign), or 120 K (23%; +40 K) if their carbon can become graphite, against 85 K for guessing their median. Many of the published ones are only upper bounds, and one is disputed. On the old cases, which are no test of the changes, it grew the metal in 19 of the 24 that did (RPBE in 4, and rev-vdW-DF2 in 2 if every adsorbate crowds every other), and wrongly in 3 of the 11 that didn't. It was off by 78 K (16%; +58 K) in 18 lowest reported temperatures of growth, against 47 K for guessing, and by 267 K (50%; +255 K) in 8 of decomposition, or 126 K (24%; +37 K) with graphite, against 86 K. Temperatures outside 50 to 650 °C count as those ends, and without graphite 9 of the 15 precursors didn't decompose below 650 °C. Most of the processes that grew the metal burn the ligands of Ru, Rh or Ir, and none confirms the model's growth from a chloride, or of a silicide or an aluminide. The model also missed our pass mark on published processes for Co, Cu, Ni, Pt, W and four nitrides, with no silicide or aluminide among them. They were listed beforehand, but the model was then changed after runs on closely related cycles, and a few weren't calculated. In rev-vdW-DF2 it grew the metal in 13 of 15 that did (7 if every adsorbate crowds every other, and 4 in RPBE), though two of those were only a Cu precursor's own decomposition. The count stayed at 13 until more of nitrogen's steps were added, which made it 14, but that came after these results had been seen, so the gain is no test. It grew the metal in just 2 of 12 more that had been set aside as poorer tests. It grew a conducting nitride in 2 of 10 that did, and only from 450 °C. Of 28 that gave an oxide, another nitride or nothing, it wrongly grew the conductor in 11 (4 with that crowding), and nothing in 14. With O₂ or O₃ as the only co-reactant, all 12 processes of Co, Cu, Ni and W really gave oxides, but it gave the metal in 7. It was off by a mean 122 K (23% of the absolute temperature; +89 K with its sign) in 11 lowest reported temperatures of growth, most of all on the nitrides, against 79 K for guessing their median. In 11 temperatures of decomposition, many only bounds and none on Cu or Ni, it was off by 264 K (51%; +264 K), or 135 K (26%; +84 K) with graphite, against 66 K. Those figures count as 650 °C the 2 that didn't grow below that, and the 7 that didn't decompose (1 with graphite)."], "members": [{"member": "Mo((CH3)3CN)2(N(CH3)2)2", "note": "No temperature can be given in RPBE. With shared crowding, 573 K. In the model all sites are alike, and each fragment and top has the best place that was found, so on this face every site can act as the step's edge, and the terraces have no paths of their own. The precursor's carbon has no sink in the model's main runs, so any that stays shuts the face, and limits the growth by assumption. A lack of deposition by the precursor alone, or a window's upper end, is therefore no sign that it's stable. In the other limit, if its carbon can also become graphite with no barrier, which may be too easy, the precursor alone first goes on depositing at 325 °C in rev-vdW-DF2. Near or below the simulated amounts of C*, DFT's layers rebuild the face or react, so their saturation is unsure, and a real face may go on reacting."}, {"member": "Mo(C6H6)2", "note": "In the model all sites are alike, and each fragment and top has the best place that was found, so on this face every site can act as the step's edge, and the terraces have no paths of their own. As the precursor lands, a ligand already lets go of much of its hold on the metal, so its binding includes that, and its first barriers aren't those of the whole molecule. Whether a search finds such a form is partly chance, and can make similar precursors' binding differ by over 2 eV. The precursor's carbon has no sink in the model's main runs, so any that stays shuts the face, and limits the growth by assumption. A lack of deposition by the precursor alone, or a window's upper end, is therefore no sign that it's stable. In the other limit, if its carbon can also become graphite with no barrier, which may be too easy, the precursor alone first goes on depositing at 150 °C in rev-vdW-DF2. Near or below the simulated amounts of C*, DFT's layers rebuild the face or react, so their saturation is unsure, and a real face may go on reacting.", "r²SCAN+rVV10": 473.0}, {"member": "Mo(CH2CHCH2)Cp(CO)2", "note": "In the model all sites are alike, and each fragment and top has the best place that was found, so on this face every site can act as the step's edge, and the terraces have no paths of their own. As the precursor lands, a ligand already lets go of much of its hold on the metal, so its binding includes that, and its first barriers aren't those of the whole molecule. Whether a search finds such a form is partly chance, and can make similar precursors' binding differ by over 2 eV. The precursor's carbon has no sink in the model's main runs, so any that stays shuts the face, and limits the growth by assumption. A lack of deposition by the precursor alone, or a window's upper end, is therefore no sign that it's stable. In the other limit, if its carbon can also become graphite with no barrier, which may be too easy, the precursor alone first goes on depositing at 150 °C in rev-vdW-DF2. Near or below the simulated amounts of C* and O*, DFT's layers rebuild the face or react, so their saturation is unsure, and a real face may go on reacting."}, {"member": "Mo(CO)6", "note": "Perhaps lower in RPBE. In the model all sites are alike, and each fragment and top has the best place that was found, so on this face every site can act as the step's edge, and the terraces have no paths of their own. The precursor's carbon has no sink in the model's main runs, so any that stays shuts the face, and limits the growth by assumption. A lack of deposition by the precursor alone, or a window's upper end, is therefore no sign that it's stable. Near or below the simulated amounts of C* and O*, DFT's layers rebuild the face or react, so their saturation is unsure, and a real face may go on reacting."}, {"member": "Mo(N(CH3)2)4", "note": "No temperature can be given in RPBE. In the model all sites are alike, and each fragment and top has the best place that was found, so on this face every site can act as the step's edge, and the terraces have no paths of their own. The precursor's carbon has no sink in the model's main runs, so any that stays shuts the face, and limits the growth by assumption. A lack of deposition by the precursor alone, or a window's upper end, is therefore no sign that it's stable. In the other limit, if its carbon can also become graphite with no barrier, which may be too easy, the precursor alone first goes on depositing at 300 °C in rev-vdW-DF2. Near or below the simulated amounts of C*, DFT's layers rebuild the face or react, so their saturation is unsure, and a real face may go on reacting.", "rev-vdW-DF2": 573.0, "r²SCAN+rVV10": 573.0, "optB88-vdW": 573.0}, {"member": "Mo(PhEt)2", "note": "Perhaps lower in RPBE. In the model all sites are alike, and each fragment and top has the best place that was found, so on this face every site can act as the step's edge, and the terraces have no paths of their own. As the precursor lands, a ligand already lets go of much of its hold on the metal, so its binding includes that, and its first barriers aren't those of the whole molecule. Whether a search finds such a form is partly chance, and can make similar precursors' binding differ by over 2 eV. The precursor's carbon has no sink in the model's main runs, so any that stays shuts the face, and limits the growth by assumption. A lack of deposition by the precursor alone, or a window's upper end, is therefore no sign that it's stable. Near or below the simulated amounts of C*, DFT's layers rebuild the face or react, so their saturation is unsure, and a real face may go on reacting."}, {"member": "MoCp(CO)2(NO)", "note": "In the model all sites are alike, and each fragment and top has the best place that was found, so on this face every site can act as the step's edge, and the terraces have no paths of their own. The precursor's carbon has no sink in the model's main runs, so any that stays shuts the face, and limits the growth by assumption. A lack of deposition by the precursor alone, or a window's upper end, is therefore no sign that it's stable. In the other limit, if its carbon can also become graphite with no barrier, which may be too easy, the precursor alone first goes on depositing at 525 °C in rev-vdW-DF2. Near or below the simulated amounts of C*, N* and O*, DFT's layers rebuild the face or react, so their saturation is unsure, and a real face may go on reacting.", "rev-vdW-DF2": 798.0, "r²SCAN+rVV10": 873.0, "optB88-vdW": 798.0}, {"member": "MoH2Cp2", "note": "In the model all sites are alike, and each fragment and top has the best place that was found, so on this face every site can act as the step's edge, and the terraces have no paths of their own. As the precursor lands, a ligand already lets go of much of its hold on the metal, so its binding includes that, and its first barriers aren't those of the whole molecule. Whether a search finds such a form is partly chance, and can make similar precursors' binding differ by over 2 eV. The precursor's carbon has no sink in the model's main runs, so any that stays shuts the face, and limits the growth by assumption. A lack of deposition by the precursor alone, or a window's upper end, is therefore no sign that it's stable. In the other limit, if its carbon can also become graphite with no barrier, which may be too easy, the precursor alone first goes on depositing at 150 °C in rev-vdW-DF2.", "r²SCAN+rVV10": 473.0}, {"member": "MoO2(acac)2", "note": "In the model all sites are alike, and each fragment and top has the best place that was found, so on this face every site can act as the step's edge, and the terraces have no paths of their own. As the precursor lands, a ligand already lets go of much of its hold on the metal, so its binding includes that, and its first barriers aren't those of the whole molecule. Whether a search finds such a form is partly chance, and can make similar precursors' binding differ by over 2 eV. The precursor's carbon has no sink in the model's main runs, so any that stays shuts the face, and limits the growth by assumption. A lack of deposition by the precursor alone, or a window's upper end, is therefore no sign that it's stable. In the other limit, if its carbon can also become graphite with no barrier, which may be too easy, the precursor alone first goes on depositing at 500 °C in rev-vdW-DF2. Near or below the simulated amounts of C* and O*, DFT's layers rebuild the face or react, so their saturation is unsure, and a real face may go on reacting.", "rev-vdW-DF2": 773.0, "r²SCAN+rVV10": 823.0, "optB88-vdW": 773.0, "RPBE": 698.0}]}, {"quantity": "the width of the film's window of self-limited growth up to 400 °C, in K (25 for each temperature in it)", "methods_and_checks": ["Our own mean-field simulations of thermal ALD on one face of the film, every 25 °C from 50 to 650 °C, with rate constants from plane-wave DFT: rev-vdW-DF2's structures and vibrations, and each functional's single points. The model has only the film's own surface and buries free carbon only where a quantity says so, so it can miss the decomposition that ends a real window. It assumes that by-products never return, so that an uphill cycle can run, that a dose of Si or B limits itself, and that just one layer of a compound film can react in a cycle, and mixes freely. It also assumes that H and a co-reactant's own species don't crowd the precursor's, though in DFT's layers they do. Many windows rest on that, so a note gives rev-vdW-DF2's value with shared crowding where it differs. Each cycle has its own list of steps, whose choice can change a carbon-bearing precursor's growth hundreds of times, and decide whether there is any. A full layer can jam, since a step's products need their whole size in it, which can give a false lack of growth. Growth can be very sensitive to those sizes: making one residue 7% smaller cut one cycle's a hundredfold, and giving fragments that differ only in H their own sizes, in place of one, moved some onsets by over 200 K, in several functionals alike. Growth counts as the film's where it's near its composition, the precursor doesn't go on depositing with its residues, and no one foreign solid stays favoured, with over one atom a nm² of its foreign elements on the face, through all the doses (in unlimited growth, the precursor's) of the last cycle, or of most of the last ones where they swing. One usually is after some dose, so a real film may be impure. Growth doesn't count as self-limited where a longer dose of the precursor, or of a co-reactant with Al or Zn, was found to raise the deposit steeply, to several layers. All four functionals put every checked deposition from a halide, a carbonyl or RuO4 too far uphill, by about half of its enthalpy's mean size, so a lack of growth, or etching, may be false even where they agree. This model missed our pass mark against published processes (70% of each outcome right, and temperatures within 50 K, better than guessing their median and 75% in order). So did an earlier version, whose cases guided its changes. It ran at its own doses, on flat faces, and is fitted to no case, but wasn't built blind to any. Growth counted, self-limited or not, at any temperature that the paper tried, unless one foreign solid stayed favoured. The figures are rev-vdW-DF2's. Its new cases are too few for a pass. Of 6 processes that grew the metal, it grew it in 3, but all of those are just old cases with one more dose. In 6 that grew an oxide or a nitride, it grew no metal, but nothing else either. For 7 precursors, its temperatures of decomposition were a mean 219 K from the published ones (42% of the absolute temperature; +162 K with its sign), or 120 K (23%; +40 K) if their carbon can become graphite, against 85 K for guessing their median. Many of the published ones are only upper bounds, and one is disputed. On the old cases, which are no test of the changes, it grew the metal in 19 of the 24 that did (RPBE in 4, and rev-vdW-DF2 in 2 if every adsorbate crowds every other), and wrongly in 3 of the 11 that didn't. It was off by 78 K (16%; +58 K) in 18 lowest reported temperatures of growth, against 47 K for guessing, and by 267 K (50%; +255 K) in 8 of decomposition, or 126 K (24%; +37 K) with graphite, against 86 K. Temperatures outside 50 to 650 °C count as those ends, and without graphite 9 of the 15 precursors didn't decompose below 650 °C. Most of the processes that grew the metal burn the ligands of Ru, Rh or Ir, and none confirms the model's growth from a chloride, or of a silicide or an aluminide. The model also missed our pass mark on published processes for Co, Cu, Ni, Pt, W and four nitrides, with no silicide or aluminide among them. They were listed beforehand, but the model was then changed after runs on closely related cycles, and a few weren't calculated. In rev-vdW-DF2 it grew the metal in 13 of 15 that did (7 if every adsorbate crowds every other, and 4 in RPBE), though two of those were only a Cu precursor's own decomposition. The count stayed at 13 until more of nitrogen's steps were added, which made it 14, but that came after these results had been seen, so the gain is no test. It grew the metal in just 2 of 12 more that had been set aside as poorer tests. It grew a conducting nitride in 2 of 10 that did, and only from 450 °C. Of 28 that gave an oxide, another nitride or nothing, it wrongly grew the conductor in 11 (4 with that crowding), and nothing in 14. With O₂ or O₃ as the only co-reactant, all 12 processes of Co, Cu, Ni and W really gave oxides, but it gave the metal in 7. It was off by a mean 122 K (23% of the absolute temperature; +89 K with its sign) in 11 lowest reported temperatures of growth, most of all on the nitrides, against 79 K for guessing their median. In 11 temperatures of decomposition, many only bounds and none on Cu or Ni, it was off by 264 K (51%; +264 K), or 135 K (26%; +84 K) with graphite, against 66 K. Those figures count as 650 °C the 2 that didn't grow below that, and the 7 that didn't decompose (1 with graphite)."], "members": [{"member": "Mo((CH3)3CN)2(N(CH3)2)2", "note": "With shared crowding, 0 K. The precursor's own deposition leaves 0 K of rev-vdW-DF2's window if its carbon can also become graphite with no barrier. At 375 °C rev-vdW-DF2 favours solid MoC after Mo((CH3)3CN)2(N(CH3)2)2, by 0.27 eV an atom; and MoO2 after O2, by 1.53 eV an atom; and MoO2 after H2, by 0.40 eV an atom. The model keeps such atoms on top, for another dose to remove, so a real film may be less pure, or that solid. In the model all sites are alike, and each fragment and top has the best place that was found, so on this face every site can act as the step's edge, and the terraces have no paths of their own. The precursor's carbon has no sink in the model's main runs, so any that stays shuts the face, and limits the growth by assumption. A lack of deposition by the precursor alone, or a window's upper end, is therefore no sign that it's stable. In the other limit, if its carbon can also become graphite with no barrier, which may be too easy, the precursor alone first goes on depositing at 325 °C in rev-vdW-DF2. MoO3 leaves as fast as its vapour pressure in the model allows at 350 °C in RPBE. That rate is an upper bound, and the pressure can be several powers of ten off, so any etching, onset or end of growth there is unsure. Up to 400 °C the film is etched as MoO3 in only some functionals (350 °C in RPBE), so that may be their error. At 350 °C that gas's vapour pressure is about 1e-16 Pa in rev-vdW-DF2, 1e-20 Pa in r²SCAN+rVV10, 1e-17 Pa in optB88-vdW and 1e-5 Pa in RPBE. Near or below the simulated amounts of C* and O*, DFT's layers rebuild the face or react, so their saturation is unsure, and a real face may go on reacting.", "optB88-vdW": 50.0, "RPBE": 0.0}, {"member": "Mo(C6H6)2", "note": "With shared crowding, 0 K. The precursor's own deposition leaves 0 K of rev-vdW-DF2's window if its carbon can also become graphite with no barrier. At 375 °C rev-vdW-DF2 favours solid C after Mo(C6H6)2, by 0.42 eV an atom; and MoO2 after O2, by 1.53 eV an atom; and MoO2 after H2, by 0.40 eV an atom. The model keeps such atoms on top, for another dose to remove, so a real film may be less pure, or that solid. In the model all sites are alike, and each fragment and top has the best place that was found, so on this face every site can act as the step's edge, and the terraces have no paths of their own. As the precursor lands, a ligand already lets go of much of its hold on the metal, so its binding includes that, and its first barriers aren't those of the whole molecule. Whether a search finds such a form is partly chance, and can make similar precursors' binding differ by over 2 eV. The precursor's carbon has no sink in the model's main runs, so any that stays shuts the face, and limits the growth by assumption. A lack of deposition by the precursor alone, or a window's upper end, is therefore no sign that it's stable. In the other limit, if its carbon can also become graphite with no barrier, which may be too easy, the precursor alone first goes on depositing at 150 °C in rev-vdW-DF2. MoO3 leaves as fast as its vapour pressure in the model allows at 300 to 350 °C in RPBE. That rate is an upper bound, and the pressure can be several powers of ten off, so any etching, onset or end of growth there is unsure. Near or below the simulated amounts of C* and O*, DFT's layers rebuild the face or react, so their saturation is unsure, and a real face may go on reacting.", "optB88-vdW": 50.0}, {"member": "Mo(CH2CHCH2)Cp(CO)2", "note": "With shared crowding, 0 K. At 350 °C rev-vdW-DF2 favours solid C after Mo(CH2CHCH2)Cp(CO)2, by 0.58 eV an atom; and MoO2 after O2, by 1.55 eV an atom; and MoO2 after H2, by 0.41 eV an atom. The model keeps such atoms on top, for another dose to remove, so a real film may be less pure, or that solid. In the model all sites are alike, and each fragment and top has the best place that was found, so on this face every site can act as the step's edge, and the terraces have no paths of their own. As the precursor lands, a ligand already lets go of much of its hold on the metal, so its binding includes that, and its first barriers aren't those of the whole molecule. Whether a search finds such a form is partly chance, and can make similar precursors' binding differ by over 2 eV. The precursor's carbon has no sink in the model's main runs, so any that stays shuts the face, and limits the growth by assumption. A lack of deposition by the precursor alone, or a window's upper end, is therefore no sign that it's stable. In the other limit, if its carbon can also become graphite with no barrier, which may be too easy, the precursor alone first goes on depositing at 150 °C in rev-vdW-DF2. MoO3 leaves as fast as its vapour pressure in the model allows at 300 to 375 °C in RPBE. That rate is an upper bound, and the pressure can be several powers of ten off, so any etching, onset or end of growth there is unsure. At 125 to 150 °C in r²SCAN+rVV10 the cycles don't settle, but swing, and their mean is given. Such swings need the model's uniform layer, and may not be real. Up to 400 °C the film is etched as MoO3 in only some functionals (350 to 400 °C in RPBE), so that may be their error. At 350 °C that gas's vapour pressure is about 1e-16 Pa in rev-vdW-DF2, 1e-20 Pa in r²SCAN+rVV10, 1e-17 Pa in optB88-vdW and 1e-5 Pa in RPBE. Near or below the simulated amounts of C* and O*, DFT's layers rebuild the face or react, so their saturation is unsure, and a real face may go on reacting.", "rev-vdW-DF2": 125.0, "optB88-vdW": 125.0}, {"member": "Mo(CO)6", "note": "In the model all sites are alike, and each fragment and top has the best place that was found, so on this face every site can act as the step's edge, and the terraces have no paths of their own. The precursor's carbon has no sink in the model's main runs, so any that stays shuts the face, and limits the growth by assumption. A lack of deposition by the precursor alone, or a window's upper end, is therefore no sign that it's stable. MoO3 leaves as fast as its vapour pressure in the model allows at 300 to 375 °C in RPBE. That rate is an upper bound, and the pressure can be several powers of ten off, so any etching, onset or end of growth there is unsure. Near or below the simulated amounts of C* and O*, DFT's layers rebuild the face or react, so their saturation is unsure, and a real face may go on reacting.", "rev-vdW-DF2": 0.0, "r²SCAN+rVV10": 0.0, "optB88-vdW": 0.0, "RPBE": 0.0}, {"member": "Mo(N(CH3)2)4", "note": "With shared crowding, 0 K. The precursor's own deposition leaves 0 K of rev-vdW-DF2's window if its carbon can also become graphite with no barrier. At 375 °C rev-vdW-DF2 favours solid MoC after Mo(N(CH3)2)4, by 0.31 eV an atom; and MoO2 after O2, by 1.53 eV an atom; and MoO2 after H2, by 0.40 eV an atom. The model keeps such atoms on top, for another dose to remove, so a real film may be less pure, or that solid. In the model all sites are alike, and each fragment and top has the best place that was found, so on this face every site can act as the step's edge, and the terraces have no paths of their own. The precursor's carbon has no sink in the model's main runs, so any that stays shuts the face, and limits the growth by assumption. A lack of deposition by the precursor alone, or a window's upper end, is therefore no sign that it's stable. In the other limit, if its carbon can also become graphite with no barrier, which may be too easy, the precursor alone first goes on depositing at 300 °C in rev-vdW-DF2. MoO3 leaves as fast as its vapour pressure in the model allows at 350 °C in RPBE. That rate is an upper bound, and the pressure can be several powers of ten off, so any etching, onset or end of growth there is unsure. Up to 400 °C the film is etched as MoO3 in only some functionals (350 °C in RPBE), so that may be their error. At 350 °C that gas's vapour pressure is about 1e-16 Pa in rev-vdW-DF2, 1e-20 Pa in r²SCAN+rVV10, 1e-17 Pa in optB88-vdW and 1e-5 Pa in RPBE. Near or below the simulated amounts of C* and O*, DFT's layers rebuild the face or react, so their saturation is unsure, and a real face may go on reacting.", "optB88-vdW": 50.0, "RPBE": 0.0}, {"member": "Mo(PhEt)2", "note": "With shared crowding, 0 K. The precursor's own deposition leaves 0 K of rev-vdW-DF2's window if its carbon can also become graphite with no barrier. At 375 °C rev-vdW-DF2 favours solid MoC after Mo(PhEt)2, by 0.30 eV an atom; and MoO2 after O2, by 1.53 eV an atom; and MoO2 after H2, by 0.40 eV an atom. The model keeps such atoms on top, for another dose to remove, so a real film may be less pure, or that solid. In the model all sites are alike, and each fragment and top has the best place that was found, so on this face every site can act as the step's edge, and the terraces have no paths of their own. As the precursor lands, a ligand already lets go of much of its hold on the metal, so its binding includes that, and its first barriers aren't those of the whole molecule. Whether a search finds such a form is partly chance, and can make similar precursors' binding differ by over 2 eV. The precursor's carbon has no sink in the model's main runs, so any that stays shuts the face, and limits the growth by assumption. A lack of deposition by the precursor alone, or a window's upper end, is therefore no sign that it's stable. MoO3 leaves as fast as its vapour pressure in the model allows at 300 to 375 °C in RPBE. That rate is an upper bound, and the pressure can be several powers of ten off, so any etching, onset or end of growth there is unsure. Near or below the simulated amounts of C* and O*, DFT's layers rebuild the face or react, so their saturation is unsure, and a real face may go on reacting.", "optB88-vdW": 0.0, "RPBE": 0.0}, {"member": "MoCl4", "note": "In the model all sites are alike, and each fragment and top has the best place that was found, so on this face every site can act as the step's edge, and the terraces have no paths of their own. Up to 400 °C the film is etched as MoO3 in only some functionals (400 °C in RPBE), so that may be their error. At 400 °C that gas's vapour pressure is about 1e-13 Pa in rev-vdW-DF2, 1e-17 Pa in r²SCAN+rVV10, 1e-15 Pa in optB88-vdW and 1e-3 Pa in RPBE. Near or below the simulated amounts of O*, DFT's layers rebuild the face or react, so their saturation is unsure, and a real face may go on reacting.", "rev-vdW-DF2": 0.0, "r²SCAN+rVV10": 0.0, "optB88-vdW": 0.0, "RPBE": 0.0}, {"member": "MoCl5", "note": "In the model all sites are alike, and each fragment and top has the best place that was found, so on this face every site can act as the step's edge, and the terraces have no paths of their own. Near or below the simulated amounts of O*, DFT's layers rebuild the face or react, so their saturation is unsure, and a real face may go on reacting.", "rev-vdW-DF2": 0.0, "r²SCAN+rVV10": 0.0, "optB88-vdW": 0.0, "RPBE": 0.0}, {"member": "MoCp(CO)2(NO)", "note": "With shared crowding, 25 K. At 350 °C rev-vdW-DF2 favours solid C after MoCp(CO)2(NO), by 0.80 eV an atom; and MoO2 after O2, by 1.55 eV an atom; and MoO2 after H2, by 0.41 eV an atom. The model keeps such atoms on top, for another dose to remove, so a real film may be less pure, or that solid. In the model all sites are alike, and each fragment and top has the best place that was found, so on this face every site can act as the step's edge, and the terraces have no paths of their own. The precursor's carbon has no sink in the model's main runs, so any that stays shuts the face, and limits the growth by assumption. A lack of deposition by the precursor alone, or a window's upper end, is therefore no sign that it's stable. In the other limit, if its carbon can also become graphite with no barrier, which may be too easy, the precursor alone first goes on depositing at 525 °C in rev-vdW-DF2. MoO3 leaves as fast as its vapour pressure in the model allows at 325 to 375 °C in RPBE. That rate is an upper bound, and the pressure can be several powers of ten off, so any etching, onset or end of growth there is unsure. Such swings need the model's uniform layer, and may not be real. Up to 400 °C the film is etched as MoO3 in only some functionals (350 °C in RPBE), so that may be their error. At 350 °C that gas's vapour pressure is about 1e-16 Pa in rev-vdW-DF2, 1e-20 Pa in r²SCAN+rVV10, 1e-17 Pa in optB88-vdW and 1e-5 Pa in RPBE. Near or below the simulated amounts of C*, N* and O*, DFT's layers rebuild the face or react, so their saturation is unsure, and a real face may go on reacting.", "rev-vdW-DF2": 125.0, "r²SCAN+rVV10": 50.0}, {"member": "MoH2Cp2", "note": "With shared crowding, 0 K. The precursor's own deposition leaves 0 K of rev-vdW-DF2's window if its carbon can also become graphite with no barrier. At 350 °C rev-vdW-DF2 favours solid C after MoH2Cp2, by 0.66 eV an atom; and MoO2 after O2, by 1.55 eV an atom; and MoO2 after H2, by 0.41 eV an atom. The model keeps such atoms on top, for another dose to remove, so a real film may be less pure, or that solid. In the model all sites are alike, and each fragment and top has the best place that was found, so on this face every site can act as the step's edge, and the terraces have no paths of their own. As the precursor lands, a ligand already lets go of much of its hold on the metal, so its binding includes that, and its first barriers aren't those of the whole molecule. Whether a search finds such a form is partly chance, and can make similar precursors' binding differ by over 2 eV. The precursor's carbon has no sink in the model's main runs, so any that stays shuts the face, and limits the growth by assumption. A lack of deposition by the precursor alone, or a window's upper end, is therefore no sign that it's stable. In the other limit, if its carbon can also become graphite with no barrier, which may be too easy, the precursor alone first goes on depositing at 150 °C in rev-vdW-DF2. MoO3 leaves as fast as its vapour pressure in the model allows at 300 to 375 °C in RPBE. That rate is an upper bound, and the pressure can be several powers of ten off, so any etching, onset or end of growth there is unsure. Such swings need the model's uniform layer, and may not be real. Up to 400 °C the film is etched as MoO3 in only some functionals (350 to 400 °C in RPBE), so that may be their error. At 350 °C that gas's vapour pressure is about 1e-16 Pa in rev-vdW-DF2, 1e-20 Pa in r²SCAN+rVV10, 1e-17 Pa in optB88-vdW and 1e-5 Pa in RPBE. Near or below the simulated amounts of O*, DFT's layers rebuild the face or react, so their saturation is unsure, and a real face may go on reacting.", "rev-vdW-DF2": 150.0, "optB88-vdW": 125.0}, {"member": "MoO2(acac)2", "note": "In the model all sites are alike, and each fragment and top has the best place that was found, so on this face every site can act as the step's edge, and the terraces have no paths of their own. As the precursor lands, a ligand already lets go of much of its hold on the metal, so its binding includes that, and its first barriers aren't those of the whole molecule. Whether a search finds such a form is partly chance, and can make similar precursors' binding differ by over 2 eV. The precursor's carbon has no sink in the model's main runs, so any that stays shuts the face, and limits the growth by assumption. A lack of deposition by the precursor alone, or a window's upper end, is therefore no sign that it's stable. In the other limit, if its carbon can also become graphite with no barrier, which may be too easy, the precursor alone first goes on depositing at 500 °C in rev-vdW-DF2. Near or below the simulated amounts of C* and O*, DFT's layers rebuild the face or react, so their saturation is unsure, and a real face may go on reacting.", "rev-vdW-DF2": 0.0, "r²SCAN+rVV10": 0.0, "optB88-vdW": 0.0, "RPBE": 0.0}, {"member": "MoO2Br2", "note": "In the model all sites are alike, and each fragment and top has the best place that was found, so on this face every site can act as the step's edge, and the terraces have no paths of their own. MoO3 leaves as fast as its vapour pressure in the model allows at 350 °C in RPBE. That rate is an upper bound, and the pressure can be several powers of ten off, so any etching, onset or end of growth there is unsure. Up to 400 °C the film is etched as MoO3 in only some functionals (350 °C in RPBE), so that may be their error. At 350 °C that gas's vapour pressure is about 1e-16 Pa in rev-vdW-DF2, 1e-20 Pa in r²SCAN+rVV10, 1e-17 Pa in optB88-vdW and 1e-5 Pa in RPBE. Near or below the simulated amounts of O*, DFT's layers rebuild the face or react, so their saturation is unsure, and a real face may go on reacting.", "rev-vdW-DF2": 0.0, "r²SCAN+rVV10": 0.0, "optB88-vdW": 0.0, "RPBE": 0.0}, {"member": "MoO2Cl2", "note": "In the model all sites are alike, and each fragment and top has the best place that was found, so on this face every site can act as the step's edge, and the terraces have no paths of their own. MoO3 leaves as fast as its vapour pressure in the model allows at 350 °C in RPBE. That rate is an upper bound, and the pressure can be several powers of ten off, so any etching, onset or end of growth there is unsure. Up to 400 °C the film is etched as MoO3 in only some functionals (350 °C in RPBE), so that may be their error. At 350 °C that gas's vapour pressure is about 1e-16 Pa in rev-vdW-DF2, 1e-20 Pa in r²SCAN+rVV10, 1e-17 Pa in optB88-vdW and 1e-5 Pa in RPBE. Near or below the simulated amounts of O*, DFT's layers rebuild the face or react, so their saturation is unsure, and a real face may go on reacting.", "rev-vdW-DF2": 0.0, "r²SCAN+rVV10": 0.0, "optB88-vdW": 0.0, "RPBE": 0.0}, {"member": "MoO2I2", "note": "In the model all sites are alike, and each fragment and top has the best place that was found, so on this face every site can act as the step's edge, and the terraces have no paths of their own. MoO3 leaves as fast as its vapour pressure in the model allows at 650 °C in rev-vdW-DF2; 350 °C in RPBE. That rate is an upper bound, and the pressure can be several powers of ten off, so any etching, onset or end of growth there is unsure. In rev-vdW-DF2 MoO2I2's dose is over 10,000 times its vapour pressure at 50 to 75 °C, so it would probably just condense there. The model doesn't let it, so any growth there may be false. Up to 400 °C the film is etched as MoO3 in only some functionals (350 °C in RPBE), so that may be their error. At 350 °C that gas's vapour pressure is about 1e-16 Pa in rev-vdW-DF2, 1e-20 Pa in r²SCAN+rVV10, 1e-17 Pa in optB88-vdW and 1e-5 Pa in RPBE. Near or below the simulated amounts of O*, DFT's layers rebuild the face or react, so their saturation is unsure, and a real face may go on reacting.", "rev-vdW-DF2": 0.0, "r²SCAN+rVV10": 0.0, "optB88-vdW": 0.0, "RPBE": 0.0}, {"member": "MoOCl4", "note": "In the model all sites are alike, and each fragment and top has the best place that was found, so on this face every site can act as the step's edge, and the terraces have no paths of their own. MoO3 leaves as fast as its vapour pressure in the model allows at 350 °C in RPBE. That rate is an upper bound, and the pressure can be several powers of ten off, so any etching, onset or end of growth there is unsure. Up to 400 °C the film is etched as MoOCl3 in only some functionals (350 °C in RPBE), so that may be their error. Near or below the simulated amounts of O*, DFT's layers rebuild the face or react, so their saturation is unsure, and a real face may go on reacting.", "rev-vdW-DF2": 0.0, "r²SCAN+rVV10": 0.0, "optB88-vdW": 0.0, "RPBE": 0.0}]}]}